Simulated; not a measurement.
{"formula": "SrTa4S8", "space_group": "P-1", "property": "Bader charges", "method": {"name": "r²SCAN+rVV10, with Bader's analysis of the density", "program": "our DFT code", "known_error": "In our tests on over 100 crystals, our DFT code's and VASP's mean charges of an element differed by 0.01 e in the median, and by about 0.3 e at most, in perchlorates, where our DFT code's match a calculation with all the electrons."}, "notes": ["Sites are numbered by element in the order of the structure's list, and are given only where an element's atoms differ by 0.05 e or more.", "A Bader charge is not an oxidation state: in a salt it's usually smaller, and in an alloy it also counts how the atoms share the space.", "Our own script averages the atoms' charges, and gives any maximum of the density on a bond between two like atoms of a non-metal or metalloid to those atoms.", "Electrons between the atoms, as in an electride, count as an atom's unless the density has a maximum there.", "The values leave out spin–orbit coupling."], "values": {"mean_charges_e": {"Sr": 1.52, "Ta": 1.75, "S": -1.06}, "charges_of_unlike_sites_e": {"S1": -1.23, "S2": -1.23, "S3": -0.93, "S4": -0.93, "S5": -0.92, "S6": -0.92, "S7": -1.17, "S8": -1.18}, "mean_basin_volumes_Å3": {"Sr": 19.6, "Ta": 13.1, "S": 23.7}}, "structure": {"cell": {"a": 5.809, "b": 6.704, "c": 13.551, "alpha": 97.11, "beta": 94.37, "gamma": 90}, "sites": [["Sr", "2i", 0.1893, 0.249, 0.4963], ["Ta", "2i", 0.212, 0.8193, 0.7782], ["Ta", "2i", 0.2174, 0.3196, 0.778], ["Ta", "2i", 0.2896, 0.4279, 0.2226], ["Ta", "2i", 0.2893, 0.9334, 0.2225], ["S", "2i", 0.0263, 0.5379, 0.6601], ["S", "2i", 0.0265, 0.0421, 0.6602], ["S", "2i", 0.0653, 0.0987, 0.8901], ["S", "2i", 0.0649, 0.5963, 0.89], ["S", "2i", 0.4361, 0.1522, 0.1088], ["S", "2i", 0.4311, 0.6524, 0.1095], ["S", "2i", 0.4671, 0.7099, 0.3392], ["S", "2i", 0.4854, 0.2099, 0.3397]], "relaxed_in": "r²SCAN+rVV10", "starting_structure": "a guess, made by putting other elements into another crystal's structure, and relaxing or resizing it with learned potentials"}, "ground_state": {"method": "r²SCAN+rVV10", "program": "our DFT code", "energy_above_hull_meV_per_atom": 31, "magnetic_order": "none"}, "notes_on_the_results": {"notes": ["The remaining notes are on the crystal's structure and ground state.", "An estimate puts this formula's other structure higher. It rests on a stored DFT result in ABINIT's r²SCAN, shifted by a fit to the scale of our DFT code's r²SCAN+rVV10. Only the shift depends on a structure that a learned potential relaxed."]}, "run_times": {"this_property": ["Our DFT code, r²SCAN+rVV10 single point with Bader charges (26 atoms, 168 k-points): 55 s on 16 vCPUs (AMD EPYC)."]}}